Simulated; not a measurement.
{"material": "Hf0.5Zr0.5O2 with Si on 12.5% of the cation sites, as a (111) film at -2% biaxial strain", "wanted": "its permittivity, stiffness and piezoelectric constants", "method": "Plane-wave PAW r²SCAN+rVV10 relaxations, in a cell of 96 sites, from starts that the learned potential PET-MAD proposed.", "no_result": "No stress-free polar phase was found for this composition, so there was no plane from which to strain a film.", "run_times": ["one phase's search with PET-MAD, and its r²SCAN+rVV10 relaxations, 3 runs (96 atoms): 491 to 723 s each on 4 vCPUs (AMD EPYC).", "one phase's search with PET-MAD, and its r²SCAN+rVV10 relaxations, 3 runs (96 atoms): 288 to 661 s each on 8 vCPUs (AMD EPYC)."]}